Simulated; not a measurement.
{"formula": "Ca4In3Si", "space_group": "Pmm2", "property": "Bader charges", "method": {"name": "r²SCAN, with Bader's analysis of the density", "program": "our DFT code", "known_error": "In our tests on over 100 crystals, our DFT code's and VASP's mean charges of an element differed by 0.01 e in the median, and by about 0.3 e at most, in perchlorates, where our DFT code's match a calculation with all the electrons."}, "notes": ["Sites are numbered by element in the order of the structure's list, and are given only where an element's atoms differ by 0.05 e or more.", "A Bader charge is not an oxidation state: in a salt it's usually smaller, and in an alloy it also counts how the atoms share the space.", "Our own script averages the atoms' charges, and gives any maximum of the density on a bond between two like atoms of a non-metal or metalloid to those atoms.", "Electrons between the atoms, as in an electride, count as an atom's unless the density has a maximum there."], "values": {"mean_charges_e": {"Ca": 1.36, "In": -1.26, "Si": -1.66}, "charges_of_unlike_sites_e": {"In1": -1.37, "In2": -1.08, "In3": -1.33}, "mean_basin_volumes_Å3": {"Ca": 16.3, "In": 42.6, "Si": 39.6}}, "structure": {"cell": {"a": 4.488, "b": 4.444, "c": 11.665}, "sites": [["Ca", "1a", 0, 0, 0], ["Ca", "1b", 0, 0.5, 0.4905], ["Ca", "1c", 0.5, 0, 0.2678], ["Ca", "1d", 0.5, 0.5, 0.7942], ["In", "1a", 0, 0, 0.7177], ["In", "1b", 0, 0.5, 0.2048], ["In", "1c", 0.5, 0, 0.5583], ["Si", "1d", 0.5, 0.5, 0.0644]], "relaxed_in": "r²SCAN", "starting_structure": "a guess, made by putting other elements into a known structure and scaling its cell"}, "ground_state": {"method": "r²SCAN", "program": "our DFT code", "energy_above_hull_meV_per_atom": 57, "magnetic_order": "none"}, "run_times": {"this_property": ["Our DFT code, r²SCAN single point with Bader charges (8 atoms, 384 k-points): 28 s on 4 vCPUs (AMD EPYC)."]}}